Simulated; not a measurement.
{"material": "P-3m1 Ta₂C(10-10) on P-3m1 La₂O₂S(01-11)", "family": "metals on semiconductors and insulators", "design": {"substrate": "La2O2S", "film": "Ta2C", "fit": 1}, "method": "One abrupt interface between two stoichiometric slabs in vacuum, at 0 K, with the film strained to the substrate. Indices are on the axes of each space group's standard setting. Each crystal was relaxed beforehand in r²SCAN+rVV10 in VASP. The learned potential PET-MAD ranked its faces and endings, and with D3 chose the arrangement, and but for magnetic metals and some other magnets set the film's thinning and inner displacements and each slab's far face, which DFT holds as they are. r²SCAN+rVV10 in our DFT code (PAW, 480 eV, dipole correction) relaxed up to 6 Å on each side of the interface, and the same atoms of each slab alone, for up to three pairs of endings. The values are those of the pair with the highest work of separation less the cost of its two cuts, which is the potential's less what the bare slabs gain in DFT. Band edges are those of the unstrained bulk crystals in HSE06, plus any spin–orbit shift from r²SCAN in VASP, lined up by the atoms' potentials in each slab's middle, and followed to the interface along any field there.", "check_against_measurements": {"summary": "The barriers were compared with published measurements on 249 pairs, whatever face was measured and with a pair's two barriers related by its measured gap, and were 0.45 eV off for electrons and 0.53 for holes (root mean square), with the largest misses on wide gaps. Their differences between two substrates under one metal beat predicting none, though for electrons only narrowly without the gaps of over 5 eV, but those between two metals on one substrate didn't: they were 0.44 eV off against 0.38, though 70% of those measured at 0.2 eV or more had the right sign. The works were compared with those of 62 pairs, mostly from liquid drops on ceramics or glass and then raised by 28% (the median by which the solid metals' calculated surface energies exceed their liquids' measured surface tensions), and were 0.76 J/m² too high on average, most of all on nitrides, SiC and diamond, and their differences were worse than predicting none (1.04 against 0.54 J/m²). The dipole is unchecked. Where two metals' barriers were calculated to differ by 0.65 eV or more, the measured difference was typically a third of that, so a ranking of metals is the calculation's, and may not hold in real contacts. The 25 electron barriers that were calculated at 0.6 eV or less, with 1.5 eV or more for holes, were 0.5 eV too low on average. About a fifth of the library was added after this comparison: most of its magnets, ordered alloys and semimetals, every crystal of over 24 atoms, and those with Pr, Nd or a noble gas. Eleven electron barriers with those metals, seven of them Cr's, were then 0.77 eV off, or 0.43 without Cr on BN, which was 2.2 eV too low. Three more were stopped unfinished.", "properties": {"electron barrier": {"bar": "missed, with an error in a change of substrate of 0.63 eV, against a bar of 0.40 and 1.31 for predicting no change", "least_change_taken_as_resolved": "0.65 eV"}, "hole barrier": {"bar": "missed, with an error in a change of substrate of 0.80 eV, against a bar of 0.40 and 1.71 for predicting no change", "least_change_taken_as_resolved": "0.8 eV"}}, "failed": {"a barrier's change between two metals on one substrate": "an error of 0.44 eV, against a bar of 0.40 and 0.38 for predicting no change", "work of separation": "an error in a change of 1.04 J/m², against a bar of 0.45 and 0.54 for predicting no change"}}, "known_limit": "Against measurements of liquid metals on crystals with a gap, this method's works of separation did worse than predicting no change. They are those of ideal, clean faces, and can be many times the measured ones, above all on diamond, SiC and nitrides.", "warnings": ["Nothing tests whether the two crystals would react, or whether this interface could be grown. Other faces, endings or oxygen contents can give very different values."], "substrate": {"formula": "La2O2S", "space_group": "P-3m1", "lattice_lengths_A": [4.042, 4.042, 6.931], "face": "(01-11)", "cells_in_the_ending": 1, "outer_planes_before_relaxing": "O, LaS at 0.8 Å, La at 1.1 Å, O at 1.8 Å", "hse06_gap_eV": 4.08, "r2scan_rvv10_gap_without_spin_orbit_coupling_eV": 3.34, "spin_orbit_coupling_included": true, "bare_ionisation_energy_eV": 5.66, "bare_electron_affinity_eV": 1.58}, "film": {"formula": "Ta2C", "space_group": "P-3m1", "lattice_lengths_A": [3.103, 3.103, 4.935], "face": "(10-10)", "cells_in_the_ending": 1, "outer_planes_before_relaxing": "Ta, C at 0.9 Å, Ta at 1.8 Å, Ta at 2.7 Å", "note": "The lattice lengths are the unstrained crystal's, and the bare levels the strained film's.", "bare_work_function_eV": 3.73}, "fit": "4 cells of Ta₂C(10-10) on 2 of La₂O₂S(01-11), with [2-423] along [1-213], in 62.8 Å² and 120 atoms; the film is strained by +2.8% and −0.2% in the plane and −0.8% along its normal", "values": {"electron_barrier_eV": 0.67, "hole_barrier_eV": 3.41, "work_of_separation_J_per_m2": 1.83, "shortest_distance_across_A": 2.02, "interface_dipole_eV": 1.48}, "standard_errors": {}, "definitions": {"electron_barrier_eV": "The substrate's conduction edge less the Fermi level.", "hole_barrier_eV": "The Fermi level less the substrate's valence edge.", "work_of_separation_J_per_m2": "The energy to part the interface into two relaxed slabs, with the film still strained.", "shortest_distance_across_A": "The shortest distance between an atom of the substrate and one of the film.", "interface_dipole_eV": "How far joining raises the film's levels against the substrate's, from where a common vacuum level puts them."}, "search": ["the learned potential PET-MAD, with D3's dispersion, relaxed 48 placings of 3 pairs of endings, and has a work of separation of 2.10 J/m² for this one", "La₂O₂S ends, before relaxing and in one cell of its face, in O, LaS at 0.8 Å, La at 1.1 Å, O at 1.8 Å", "Ta₂C ends, before relaxing and in one cell of its face, in Ta, C at 0.9 Å, Ta at 1.8 Å, Ta at 2.7 Å"], "other_endings": ["in the same DFT with Ta₂C ending in Ta, Ta at 0.9 Å, C at 1.8 Å, Ta at 2.7 Å, which ranks 0.13 J/m² behind: electron barrier 0.45 eV, hole barrier 3.64 eV, dipole +2.35 eV and work of separation 1.89 J/m² (its joined cell's furthest atom, of S, moved 1.09 Å)", "in the same DFT with Ta₂C ending in C, Ta at 0.9 Å, Ta at 1.8 Å, C at 2.7 Å, which ranks 0.69 J/m² behind: electron barrier 2.21 eV, hole barrier 1.87 eV, dipole +1.65 eV and work of separation 1.36 J/m² (its joined cell's furthest atom, of O, moved 1.41 Å; less sure, for a rearranged joined cell)"], "bonding": "shortest distance across 2.02 Å (Ta–O, the film's atom first); contacts within 1.17 times their covalent radii and 0.7 Å of both atoms' shortest: Ta–O 3.2 per nm² at 2.02–2.03 Å, Ta–S 4.8 per nm² at 2.63–2.89 Å, C–La 3.2 per nm² at 3.24–3.25 Å, Ta–La 3.2 per nm² at 3.27–3.46 Å", "structure": {"cell_A": [[-2.021, 7.765, 0.0], [-8.085, 0.0, 0.0], [0.0, 0.0, 44.8]], "symbols": "O La S La O O La S La O O La S La O O La S La O O La S La O O La S La O O La S La O O La S La O O La S La O O La S La O O La S La O O La S La O Ta C Ta Ta C Ta Ta C Ta Ta C Ta Ta C Ta Ta C Ta Ta C Ta Ta C Ta Ta C Ta Ta C Ta Ta C Ta Ta C Ta Ta C Ta Ta C Ta Ta C Ta Ta C Ta Ta C Ta Ta C Ta Ta C Ta Ta C Ta", "substrate_atoms": 60, "positions_from_the_learned_potential_A": [[-8.09, 3.5, 6.96], [-2.03, 2.42, 7.49], [-8.09, 0.06, 7.54], [-8.09, 5.59, 7.91], [-2.02, 4.56, 8.66], [-2.02, 1.91, 9.83], [-8.09, 0.81, 10.56], [-8.09, 6.31, 10.77], [-2.02, 4.05, 10.96], [-8.08, 2.96, 11.67], [-8.08, 0.32, 12.95], [-8.08, 6.99, 13.7], [-2.02, 4.73, 13.87], [-8.08, 2.48, 14.04], [-2.02, 1.38, 14.79], [-8.08, 6.51, 16.07], [-2.02, 5.42, 16.83], [-8.08, 3.16, 17.0], [-2.02, 0.9, 17.16], [-2.02, 7.57, 17.92], [-2.06, 4.96, 19.23], [-8.1, 3.88, 19.86], [-2.02, 1.61, 20.21], [-2.09, 7.11, 20.28], [-8.07, 6.12, 20.93], [-8.09, 3.43, 22.18], [-1.88, 2.42, 23.2], [-3.82, 0.18, 23.84], [-7.95, 5.71, 23.16], [-1.82, 4.7, 24.09], [-4.05, 3.5, 6.96], [-6.07, 2.42, 7.49], [-4.04, 0.06, 7.54], [-4.04, 5.59, 7.91], [-6.06, 4.56, 8.66], [-6.07, 1.91, 9.83], [-4.05, 0.81, 10.56], [-4.04, 6.31, 10.77], [-6.06, 4.05, 10.96], [-4.04, 2.96, 11.67], [-4.04, 0.32, 12.95], [-4.04, 6.99, 13.7], [-6.06, 4.73, 13.87], [-4.04, 2.48, 14.04], [-6.06, 1.38, 14.79], [-4.04, 6.51, 16.07], [-6.06, 5.42, 16.83], [-4.04, 3.16, 17.0], [-6.06, 0.9, 17.16], [-6.06, 7.57, 17.92], [-6.03, 4.96, 19.21], [-4.04, 3.86, 19.95], [-6.06, 1.58, 20.09], [-6.0, 7.12, 20.21], [-4.1, 5.98, 21.15], [-3.98, 3.28, 22.37], [-6.09, 2.2, 22.87], [-0.15, 0.02, 23.36], [-4.08, 5.35, 23.5], [-6.23, 4.32, 23.89], [-2.76, 3.86, 37.84], [-4.76, 3.86, 37.28], [-9.29, 5.8, 36.37], [-4.01, 4.83, 35.36], [-3.54, 2.83, 34.55], [-8.08, 4.77, 33.67], [-2.77, 3.82, 32.75], [-4.8, 3.81, 31.86], [-9.36, 5.74, 30.97], [-4.05, 4.79, 30.07], [-3.54, 2.83, 29.2], [-8.1, 4.72, 28.35], [-2.83, 3.73, 27.39], [-4.76, 3.74, 26.48], [-9.49, 5.65, 25.86], [-8.31, 1.92, 37.84], [-2.24, 1.92, 37.28], [-6.77, 3.86, 36.37], [-1.48, 2.89, 35.36], [-1.01, 0.89, 34.55], [-5.56, 2.83, 33.67], [-8.33, 1.88, 32.75], [-2.27, 1.87, 31.86], [-6.83, 3.8, 30.97], [-1.51, 2.85, 30.07], [-1.01, 0.91, 29.17], [-5.59, 2.8, 28.36], [-8.37, 1.82, 27.33], [-2.26, 1.87, 26.41], [-6.69, 3.84, 25.79], [-7.81, 7.74, 37.84], [-9.82, 7.74, 37.28], [-4.24, 1.92, 36.37], [-7.04, 0.95, 35.36], [-8.59, 6.71, 34.55], [-3.03, 0.89, 33.67], [-7.82, 7.7, 32.75], [-9.85, 7.69, 31.86], [-4.3, 1.86, 30.97], [-7.08, 0.91, 30.07], [-8.6, 6.72, 29.18], [-3.05, 0.86, 28.33], [-7.92, 7.62, 27.37], [-9.89, 7.63, 26.52], [-4.29, 1.72, 25.85], [-5.28, 5.8, 37.84], [-7.29, 5.8, 37.28], [-3.74, 7.74, 36.37], [-6.54, 6.77, 35.36], [-6.07, 4.77, 34.55], [-2.52, 6.71, 33.67], [-5.29, 5.76, 32.75], [-7.33, 5.75, 31.86], [-3.8, 7.68, 30.97], [-6.57, 6.73, 30.06], [-6.06, 4.79, 29.17], [-2.58, 6.68, 28.37], [-5.34, 5.74, 27.32], [-7.42, 5.71, 26.43], [-3.75, 7.74, 25.71]], "relaxed_positions_A": [[-8.09, 3.5, 6.96], [-2.03, 2.42, 7.49], [-8.09, 0.06, 7.54], [-8.09, 5.59, 7.91], [-2.02, 4.56, 8.66], [-2.02, 1.91, 9.83], [-8.09, 0.81, 10.56], [-8.09, 6.31, 10.77], [-2.02, 4.05, 10.96], [-8.08, 2.96, 11.67], [-8.08, 0.32, 12.95], [-8.08, 6.99, 13.7], [-2.02, 4.73, 13.87], [-8.08, 2.48, 14.04], [-2.02, 1.38, 14.79], [-8.08, 6.51, 16.07], [-2.02, 5.42, 16.83], [-8.08, 3.16, 17.0], [-2.02, 0.9, 17.16], [-2.02, 7.57, 17.92], [-2.06, 4.95, 19.21], [-8.11, 3.86, 19.92], [-2.03, 1.59, 20.15], [-2.1, 7.1, 20.32], [-8.08, 6.11, 20.96], [-8.15, 3.43, 22.19], [-1.9, 2.4, 23.24], [-3.84, 0.16, 23.83], [-7.99, 5.7, 23.25], [-1.86, 4.66, 24.17], [-4.05, 3.5, 6.96], [-6.07, 2.42, 7.49], [-4.04, 0.06, 7.54], [-4.04, 5.59, 7.91], [-6.06, 4.56, 8.66], [-6.07, 1.91, 9.83], [-4.05, 0.81, 10.56], [-4.04, 6.31, 10.77], [-6.06, 4.05, 10.96], [-4.04, 2.96, 11.67], [-4.04, 0.32, 12.95], [-4.04, 6.99, 13.7], [-6.06, 4.73, 13.87], [-4.04, 2.48, 14.04], [-6.06, 1.38, 14.79], [-4.04, 6.51, 16.07], [-6.06, 5.42, 16.83], [-4.04, 3.16, 17.0], [-6.06, 0.9, 17.16], [-6.06, 7.57, 17.92], [-6.06, 4.95, 19.19], [-4.05, 3.84, 20.0], [-6.07, 1.57, 20.09], [-6.03, 7.1, 20.25], [-4.12, 5.97, 21.1], [-4.0, 3.28, 22.35], [-6.09, 2.16, 22.95], [-0.18, -0.01, 23.33], [-4.1, 5.33, 23.55], [-6.26, 4.3, 23.88], [-2.73, 3.83, 37.88], [-4.73, 3.83, 37.31], [-9.27, 5.77, 36.4], [-3.98, 4.8, 35.39], [-3.51, 2.8, 34.58], [-8.05, 4.74, 33.7], [-2.74, 3.79, 32.79], [-4.77, 3.78, 31.9], [-9.33, 5.71, 31.01], [-4.02, 4.77, 30.11], [-3.5, 2.81, 29.25], [-8.06, 4.7, 28.37], [-2.78, 3.74, 27.47], [-4.7, 3.75, 26.53], [-9.5, 5.59, 25.92], [-8.29, 1.89, 37.88], [-2.21, 1.89, 37.31], [-6.74, 3.83, 36.4], [-1.45, 2.86, 35.39], [-0.98, 0.86, 34.58], [-5.53, 2.8, 33.7], [-8.3, 1.85, 32.79], [-2.25, 1.84, 31.9], [-6.8, 3.77, 31.01], [-1.48, 2.81, 30.11], [-0.97, 0.89, 29.21], [-5.54, 2.78, 28.39], [-8.3, 1.83, 27.35], [-2.19, 1.88, 26.43], [-6.62, 3.81, 25.81], [-7.78, 7.71, 37.88], [-9.79, 7.71, 37.31], [-4.21, 1.88, 36.4], [-7.01, 0.92, 35.39], [-8.56, 6.68, 34.58], [-3.0, 0.85, 33.7], [-7.79, 7.67, 32.79], [-9.82, 7.66, 31.9], [-4.28, 1.83, 31.01], [-7.04, 0.89, 30.1], [-8.57, 6.69, 29.21], [-3.02, 0.84, 28.35], [-7.88, 7.62, 27.37], [-9.85, 7.62, 26.56], [-4.25, 1.72, 25.91], [-5.25, 5.77, 37.88], [-7.26, 5.77, 37.31], [-3.71, 7.71, 36.4], [-6.51, 6.74, 35.39], [-6.04, 4.74, 34.58], [-2.49, 6.68, 33.7], [-5.27, 5.73, 32.79], [-7.3, 5.72, 31.9], [-3.77, 7.65, 31.01], [-6.55, 6.71, 30.08], [-6.02, 4.77, 29.2], [-2.54, 6.67, 28.4], [-5.28, 5.76, 27.36], [-7.35, 5.71, 26.44], [-3.66, 7.76, 25.7]], "largest_force_eV_per_A": 0.073}, "run_times": ["structure search with the learned potential PET-MAD and D3 (120 atoms): 214 s on 16 vCPUs (AMD EPYC).", "r²SCAN+rVV10 potentials and edges of a bulk crystal in our DFT code (5 atoms): 5 s on 16 vCPUs (AMD EPYC).", "HSE06 band edges of a bulk crystal in our DFT code (5 atoms): 8 s on 16 vCPUs (AMD EPYC).", "r²SCAN+rVV10 relaxation of a slab in our DFT code, 7 runs (60 to 120 atoms): 29 to 457 s each on 16 vCPUs (AMD EPYC, Intel Xeon).", "r²SCAN+rVV10 single point of a slab in our DFT code, 7 runs (60 to 120 atoms): 37 to 505 s each on 16 vCPUs (AMD EPYC, Intel Xeon)."]}